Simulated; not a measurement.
{"formula": "Cs2RuTe3O12", "space_group": "R-3m", "property": "magnetic ground state among collinear orders", "method": {"name": "r²SCAN", "program": "dft", "known_error": "On insulators without a U in our tests, it told rightly whether a magnet has a net moment or is an antiferromagnet in 124 of 135, missed measured ordered moments by 0.4 μB on average, and gave an order to 9 of 22 that really have none. Its competing phases and elements may have used any of our builds. Put on one zero, their energies agreed within 0.13 meV per atom in nine of ten, but about one magnetic run in fifty ended in another state."}, "notes": ["The moments are spins alone, and a site's is that within a sphere whose radius is about 0.4 of its atom's shortest bond. That holds only a third to three quarters of a 4d or 5d ion's spin.", "A label such as O2 counts that element's sites, in the structure's order.", "The values with spin–orbit coupling rest on a further run, with no atom moved and the spins started along c. All the others leave it out.", "The magnetic orders were compared without spin–orbit coupling, which is strong on Ru, and can change which is lowest."], "caution": "Some of these results are doubtful; see the notes after them.", "values": {"magnetic_order": "antiferromagnetic", "kind_of_order_is_decided_in_this_method": true, "net_moment_μB_per_formula_unit": 0.0, "site_moments_μB": {"Ru": [1.14, -1.14], "O2": [0.06, -0.06]}, "with_spin_orbit": {"sizes_of_spin_moments_μB": {"Ru": 1.14}}, "without_it_on_the_same_k_points": {"sizes_of_spin_moments_μB": {"Ru": 1.14}}, "list_of_orders": [{"order": "the ground state's order (spins opposed in all of the Ru–Ru pairs at 7.15 Å)", "energy_meV_per_magnetic_atom": -18.4}, {"order": "spins opposed in 2/3 of the Ru–Ru pairs at 7.15 Å", "energy_meV_per_magnetic_atom": -12.8}, {"order": "spins opposed in 1/3 of the Ru–Ru pairs at 7.15 Å", "energy_meV_per_magnetic_atom": -7.0}, {"order": "parallel spins", "energy_meV_per_magnetic_atom": 0}]}, "structure": {"cell": {"a": 7.27, "c": 17.356}, "sites": [["Cs", "6c", 0, 0, 0.3743], ["Ru", "3a", 0, 0, 0], ["Te", "9d", 0.5, 0, 0.5], ["O", "18h", 0.1296, 0.8704, 0.1897], ["O", "18h", 0.1333, 0.8667, 0.9399]], "relaxed_in": "r²SCAN", "starting_structure": "a guess, made by putting other elements into another crystal's structure, and relaxing or resizing it with learned potentials"}, "ground_state": {"method": "r²SCAN", "program": "dft", "energy_above_hull_meV_per_atom": 0}, "notes_on_the_results": {"notes": ["By their coarse meshes of k-points, the list's energies can be several meV off.", "Spins are opposed in all of the Ru–Ru pairs at 7.15 Å and in none at 7.27 Å. The spins form alternating (001) layers, 5.8 Å apart. With its spins parallel, the net moment is 2.00 μB per formula unit, which counts the spin outside the spheres too.", "This is the lowest state found from five collinear starts. The list's distances and energies, per Ru, are from rougher runs with fewer k-points, on the structure relaxed from parallel spins. With the full k-points, and relaxed only where that promised a gain, this state lies 18.4 meV per Ru below parallel spins. Relaxing this order promised next to no gain, so its structure is the one to which the parallel start relaxed. The list leaves out the state without moments, which lies at +654.", "Without a U, the gap in r²SCAN of a compound with moments on an open d shell can be several times too narrow."]}}